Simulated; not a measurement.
{"film": "amorphous InGaZnO₄ of low density (4.75 g/cm³)", "defect": "one added O", "series": "Added O atoms in amorphous InGaZnO₄ of low density (4.75 g/cm³), from site to site", "method": "Plane-wave PAW DFT in our DFT code, at the one k-point (¼, ¼, ¼) and at the film's own fixed lattice. r²SCAN found the structures, with the middle of a smooth cutoff at 330 eV in the searches and then at 540 eV. HSE06, DD-PBE0 and HISS are single points at those structures, at 510 eV. DD-PBE0 has 1/ε∞ = 0.337 of exact exchange, by the film's calculated ε∞, and HISS is a double range-separated hybrid. An even number of electrons was relaxed without spin, and then tested for a lower magnetic state in r²SCAN, but in the hybrids only at a peroxide's saddles with a narrow gap. \"HSE06, relaxed\" is no single point, but has each structure converged again in HSE06. At each charge DFT relaxed starting structures about the site. Where a first round of those gave a form of the wanted sort, with an even number of electrons, a learned potential proposed more. The lowest form of that sort was taken, which needn't be the lowest in the cell. Where hops were searched, it then settled, step by step, into any lower minimum that it reaches with its charge kept, either over less than 0.2 eV or, if that minimum is no hop away, by a way no higher than its lowest hop. The film wasn't annealed about it. At −2 the added O is an oxide ion like the rest, and is taken to be the one that is left over when all O are matched to the perfect film's sites by the least movement. At 0 two O are bonded, as a peroxide. The first starts lay within about 3.5 Å of the chosen O, and were followed wherever they relaxed to. The charge −1, which has one hole within 4.2 Å of the added O, was searched from their forms. A single hole counts as trapped if two atoms have at least 0.45 of its spin in r²SCAN, by Hirshfeld's moments. r²SCAN tends to spread a hole, and to distort the film too little about it. It may find none where a hybrid would, and the hybrids' single points may bind one too weakly. That, or a missed form, would make the correlation energy U too low. So a hole was also relaxed in HSE06 directly, with the metals pushed back from one O near the defect, and the spin set there. It began from r²SCAN's lowest minimum, or from the form with no hole, and r²SCAN's starts may include its result. In \"HSE06, relaxed\", levels and comparisons between sites take the lower of the two forms, unless that hole went over 4.2 Å away. Where it's over 0.1 eV the lower, those comparisons leave out the other methods' values that involve this charge, as a film's means always do. They leave out those values in every method where HSE06's hole didn't stay at the defect, and r²SCAN's lies over 0.2 eV above one that spread or went elsewhere. A hop moves the defect by over 1.5 Å, or changes which anions are bonded to each other. It keeps its charge all the way, and in r²SCAN has a barrier back of at least 0.15 eV. Ways on which the charge leaves for a band weren't aimed at, and don't count. An oxide ion often moves by pushing on the next, so any O within 3 Å of it may make that move. But where the spare's own place moves no more than 1.5 Å, it's called a rearrangement, and isn't ranked among the ion's hops. A peroxide's paths were searched without spin, so a lower one on which its two holes part would be missed. A hop's barrier is r²SCAN's highest saddle over the start, with no zero-point energy or correction for images. Where it has several, those within 0.1 eV of that one were tested too, and some lower ones, as where its prefactor is large. So was every saddle at which a peroxide's bond is over 1.6 Å long, or shared with a third O, as the hybrids raise those. Its rate adds the waiting time over any of them that lengthens the wait by a quarter or more in some method. An untested one may still be the slowest. A rate is along that one way, and counts no time in any minimum but the start. A hop's end may fall further. A single hop may be undone, so these aren't the activation energies of diffusion. Climbing-image nudged elastic bands (NEBs) ran towards the likeliest neighbouring minima. A saddle was sought at each hump, and any that converged was relaxed down both sides, until saddles, or NEBs with no hump, joined the two ends, or a few rounds had run. The lowest hops found are given, with each sort of end in turn. Rates are from harmonic transition-state theory with quantum modes and no thermal expansion, times Skodje and Truhlar's tunnelling factor for a parabolic barrier. A prefactor is one saddle's rate divided by exp(−barrier/kT), so it includes the zero-point energy, which the barrier leaves out. Every method's rate has r²SCAN's prefactor, in which any other mode within 15 cm⁻¹ of zero counts as 15. The modes are the whole cell's, at the lower cutoff. Structures and charges are r²SCAN's. A way that was still unjoined after a few rounds of NEBs was dropped, unless those put it under every joined hop, in which case more were run. In, Ga and Zn count as bonded to O, F or N within 2.65, 2.35 and 2.5 Å, and to Cl within 0.35 more. Two anions are bonded within 2.1 Å, or 2.3 with Cl. A metal's count of O leaves out an added O₂. Its bond to O is broken or made if it passes that length by 0.15 Å on both sides.", "film's_making": "The film is modelled by 8 cubic, periodic and stoichiometric cells of 168 atoms, with no surface and no hydrogen of their own. A learned potential cooled each from a melt, at 10 K/ps from 1,900 to 700 K, in a swollen box that it then released, which left it less dense, with wider voids. r²SCAN relaxed the cells to zero pressure, though a cube keeps a shear stress of about 1 GPa, and aged them: it put a vacancy (neutral, and +2) or a proton at each O, or a hydride beside each metal atom, relaxed, undid that and relaxed again, and kept any form that was over 0.04 eV lower with no O–O or metal–metal bond. A wider search can still find lower ones. A sputtered or ALD film isn't made so, and its structure may differ.", "known_errors": "At 14 sites of seven such defects in two compositions, r²SCAN's search was repeated with about twice the starts and paths. Two, of F and Cl in an O's place, found lower starts and hadn't ended. Of the others' 14 lowest barriers, eight stayed within 0.05 eV, and six fell, by 3 to 23%, so a lower hop is often missed. Converged again in cells four times as large, in r²SCAN at the lower cutoff, 13 barriers moved by 0.06 eV (root mean square; 4% of their mean), and one of them by about 20%. Another, which moves 26 atoms, didn't converge there. At the same structures, 94 r²SCAN barriers, none of them O₂'s, differed in VASP by 0.05 eV (root mean square; 4% of their mean), and the oxide ion's by 9%. Against the RPA at the same structures, 131 barriers of F, Cl, N₂ and the oxide ion differed by 8% in r²SCAN, 4% in HSE06, 5% in DD-PBE0 and 14% in HISS (root mean squares, over their mean of 1.3 eV). But 31 of a peroxide were on average 5% under the RPA's in r²SCAN, and 28% over it in HSE06, 33% in DD-PBE0 and 55% in HISS. These defects' prefactors weren't tested, and nor was the harmonic approximation.", "lab_check": "We know of no measured barrier or rate that is surely this defect's, so these values are unchecked.", "cell": {"atoms": "In24 Ga24 Zn24 O96", "side_Å": 13.84, "film's_density_g/cm³": 4.75}, "site": "cell 6, site 102, an O that was chosen at random, apart from its cell's others", "charges": [{"charge": "−2", "start": {"it_is": "an oxide ion", "its_anions": [{"atom": "O", "its_metals_(and_how_many_O_each_has)": "Ga at 1.91 Å (5 O), In at 2.17 Å (6 O), In at 2.21 Å (6 O), Zn at 2.34 Å (5 O)", "Bader_charge_e": -1.34}]}, "other_charges'_lowest_forms,_with_electrons_at_the_conduction_edge": {"0": {"away_Å": 4.9, "over_this_start,_with_that_move_but_no_barrier_eV": {"r²SCAN": 1.66, "HSE06": 1.86, "DD-PBE0": 3.09, "HISS": 2.46, "HSE06, relaxed": 1.91}}, "−1": {"away_Å": 0.1, "over_this_start,_with_that_move_but_no_barrier_eV": {"r²SCAN": 0.91, "HSE06": 1.29, "DD-PBE0": 1.93, "HISS": 1.66, "HSE06, relaxed": 1.31}}}, "search": "22 relaxations at neighbouring places, 15 NEBs and 18 saddles, some of which may be the same", "hops": [{"hop": "the spare oxide ion moves on", "the_spare's_place_moves,_whichever_O_takes_it,_by_Å": 4.72, "saddles_on_the_way": 1, "film's_change": {"furthest_move": "O by 2.88 Å", "move_over_0.5_Å": "5 O, 1 Zn and 2 In", "bonds_broken": "1 In–O, 2 Ga–O and 2 Zn–O", "bonds_made": "2 In–O and 1 Ga–O"}, "saddle": {"its_unstable_mode_moves_most": "O", "moving_O's_metals": "Ga at 1.85 Å (4 O), In at 2.10 Å (6 O), In at 2.34 Å (5 O)", "atoms_within_3.5_Å_of_the_moving_O_xyz": "O 0.00 0.00 0.00; Ga -0.80 0.54 -1.58; In -0.99 -1.11 1.49; In 2.08 -0.40 0.99; O 0.77 1.17 -2.32; O -0.27 -2.72 0.14; O 2.12 1.73 0.45; Ga -0.04 -2.29 -1.60; O 0.83 -0.83 2.56; O -1.40 -1.12 -2.21; Ga 1.51 2.36 -1.15; O -3.04 -1.01 0.48; Zn 2.25 -0.18 -2.38; O -2.20 1.71 -1.74; O 3.24 -0.63 -0.70", "imaginary_wavenumber_cm⁻¹": 55}, "end": {"it_is": "an oxide ion", "its_anions": [{"atom": "O", "its_metals_(and_how_many_O_each_has)": "Zn at 1.81 Å (3 O), In at 2.15 Å (6 O), In at 2.35 Å (6 O)", "Bader_charge_e": -1.21}]}, "end_over_the_start_eV": {"r²SCAN": 0.71, "HSE06": 0.59, "DD-PBE0": 0.61, "HISS": 0.55, "HSE06, relaxed": 0.59}, "barrier_eV": {"r²SCAN": 0.88, "HSE06": 0.82, "DD-PBE0": 0.87, "HISS": 0.86, "HSE06, relaxed": 0.83}, "barrier's_range_across_methods": {"eV": 0.06, "percent_of_their_mean": 7}, "zero-point_change_eV": -0.03, "rates": {"100 °C": {"prefactor_THz": 51.0, "log10_of_the_rate_per_second": {"r²SCAN": 1.8, "HSE06": 2.6, "DD-PBE0": 2.0, "HISS": 2.1, "HSE06, relaxed": 2.5}, "range_in_decades": 0.8}, "250 °C": {"prefactor_THz": 50.0, "log10_of_the_rate_per_second": {"r²SCAN": 5.2, "HSE06": 5.8, "DD-PBE0": 5.3, "HISS": 5.4, "HSE06, relaxed": 5.7}, "range_in_decades": 0.5}, "400 °C": {"prefactor_THz": 50.0, "log10_of_the_rate_per_second": {"r²SCAN": 7.1, "HSE06": 7.5, "DD-PBE0": 7.2, "HISS": 7.3, "HSE06, relaxed": 7.5}, "range_in_decades": 0.4}}}, {"hop": "the spare oxide ion moves on", "the_spare's_place_moves,_whichever_O_takes_it,_by_Å": 6.95, "saddles_on_the_way": 2, "film's_change": {"furthest_move": "O by 2.14 Å", "move_over_0.5_Å": "5 O, 1 In, 1 Zn and 2 Ga", "bonds_broken": "2 In–O, 3 Ga–O and 2 Zn–O", "bonds_made": "1 In–O and 2 Ga–O"}, "saddle": {"its_unstable_mode_moves_most": "O", "moving_O's_metals": "Zn at 1.92 Å (4 O), In at 2.03 Å (5 O)", "atoms_within_3.5_Å_of_the_moving_O_xyz": "O 0.00 0.00 0.00; Zn -0.33 1.07 -1.56; In -0.07 0.56 1.95; Ga -2.20 -0.92 -0.65; Ga 2.52 -0.14 0.29; O -1.33 -0.49 -2.21; O 1.96 0.91 1.71; O -2.42 -1.24 1.13; O 2.36 -1.87 -0.21; O 0.12 -1.63 2.64; O -1.76 2.39 -1.07; O -0.32 2.81 1.56; O 0.99 2.29 -2.19", "imaginary_wavenumber_cm⁻¹": 206}, "end": {"it_is": "an oxide ion", "its_anions": [{"atom": "O", "its_metals_(and_how_many_O_each_has)": "Ga at 1.83 Å (4 O), Zn at 2.03 Å (4 O), In at 2.12 Å (4 O)", "Bader_charge_e": -1.3}]}, "end_over_the_start_eV": {"r²SCAN": -0.01, "HSE06": 0.0, "DD-PBE0": 0.03, "HISS": -0.02, "HSE06, relaxed": 0.0}, "barrier_eV": {"r²SCAN": 1.06, "HSE06": 1.03, "DD-PBE0": 1.11, "HISS": 1.13, "HSE06, relaxed": 1.04}, "barrier's_range_across_methods": {"eV": 0.1, "percent_of_their_mean": 9}, "zero-point_change_eV": -0.01, "rates": {"100 °C": {"prefactor_THz": 39.0, "log10_of_the_rate_per_second": {"r²SCAN": -0.8, "HSE06": -0.4, "DD-PBE0": -1.4, "HISS": -1.7, "HSE06, relaxed": -0.4}, "range_in_decades": 1.4}, "250 °C": {"prefactor_THz": 40.0, "log10_of_the_rate_per_second": {"r²SCAN": 3.4, "HSE06": 3.7, "DD-PBE0": 2.9, "HISS": 2.7, "HSE06, relaxed": 3.6}, "range_in_decades": 1.0}, "400 °C": {"prefactor_THz": 40.0, "log10_of_the_rate_per_second": {"r²SCAN": 5.6, "HSE06": 5.9, "DD-PBE0": 5.3, "HISS": 5.1, "HSE06, relaxed": 5.8}, "range_in_decades": 0.8}}}], "barriers_of_the_other_hops_that_were_found,_in_r²SCAN_at_the_lower_cutoff_eV": [1.09, 1.11, 1.17, 1.24, 2.43], "notes": ["r²SCAN's search also met a minimum 0.16 eV under the start, with the defect 4.1 Å away and 13 of the atoms moved by over 0.5 Å. That may be a gain of the film's own."]}, {"charge": "0", "start": {"it_is": "a peroxide ion", "bonds": ["O–O at 1.481 Å"], "its_anions": [{"atom": "O", "its_metals_(and_how_many_O_each_has)": "Ga at 1.86 Å (4 O)", "Bader_charge_e": -0.71}, {"atom": "O", "its_metals_(and_how_many_O_each_has)": "Zn at 1.97 Å (4 O), In at 2.14 Å (5 O)", "Bader_charge_e": -0.72}]}, "other_charges'_lowest_forms,_with_electrons_at_the_conduction_edge": {"−1": {"away_Å": 4.8, "over_this_start,_with_that_move_but_no_barrier_eV": {"r²SCAN": -0.75, "HSE06": -0.56, "DD-PBE0": -1.16, "HISS": -0.81, "HSE06, relaxed": -0.6}}, "−2": {"away_Å": 4.9, "over_this_start,_with_that_move_but_no_barrier_eV": {"r²SCAN": -1.66, "HSE06": -1.86, "DD-PBE0": -3.09, "HISS": -2.46, "HSE06, relaxed": -1.91}}}, "search": "36 relaxations at neighbouring places, 14 NEBs and 16 saddles, some of which may be the same", "hops": [{"hop": "the O–O bond passes to another pair of O", "saddles_on_the_way": 1, "film's_change": {"furthest_move": "O by 2.06 Å", "move_over_0.5_Å": "3 O", "bonds_broken": "1 In–O", "bonds_made": "1 In–O, 1 Ga–O and 1 Zn–O"}, "saddle": {"its_unstable_mode_moves_most": "O", "bonds": ["O–O at 2.041 Å", "O–O at 1.987 Å"], "its_anions": [{"atom": "O", "its_metals_(and_how_many_O_each_has)": "Ga at 1.84 Å (5 O), In at 2.20 Å (5 O)", "Bader_charge_e": -0.99, "spin": 0.26}, {"atom": "O", "its_metals_(and_how_many_O_each_has)": "Ga at 1.84 Å (4 O), In at 2.21 Å (5 O)", "Bader_charge_e": -1.0, "spin": 0.24}, {"atom": "O", "its_metals_(and_how_many_O_each_has)": "Zn at 1.96 Å (4 O), Ga at 2.04 Å (5 O), In at 2.15 Å (5 O)", "Bader_charge_e": -0.8}], "moving_O's_metals": "Zn at 1.96 Å (4 O), Ga at 2.04 Å (5 O), In at 2.15 Å (5 O)", "atoms_within_3.5_Å_of_the_moving_O_xyz": "O 0.00 0.00 0.00; Zn -1.29 -0.39 -1.42; O -1.37 -0.78 1.21; Ga 1.98 -0.06 0.47; O 1.45 1.25 -0.71; In -0.63 1.26 1.63; O 1.36 0.64 2.16; O 2.13 -1.95 0.26; O -0.22 -1.56 -2.54; O -1.63 1.46 -2.05; O -0.79 2.95 0.43; Ga -1.14 -2.59 1.50; In 0.88 -2.80 -1.35; O -0.62 -3.43 -0.02", "imaginary_wavenumber_cm⁻¹": 247}, "end": {"it_is": "a peroxide ion", "bonds": ["O–O at 1.534 Å"], "its_anions": [{"atom": "O", "its_metals_(and_how_many_O_each_has)": "Ga at 1.87 Å (5 O), In at 2.38 Å (5 O), Zn at 2.47 Å (5 O)", "Bader_charge_e": -0.73}, {"atom": "O", "its_metals_(and_how_many_O_each_has)": "Ga at 2.08 Å (5 O), In at 2.17 Å (5 O)", "Bader_charge_e": -0.72}]}, "end_over_the_start_eV": {"r²SCAN": 0.07, "HSE06": 0.11, "DD-PBE0": 0.09, "HISS": 0.11, "HSE06, relaxed": 0.1}, "barrier_eV": {"r²SCAN": 0.87, "HSE06": 1.28, "DD-PBE0": 1.39, "HISS": 1.51}, "barrier's_range_across_methods": {"eV": 0.64, "percent_of_their_mean": 51}, "zero-point_change_eV": -0.06, "rates": {"100 °C": {"prefactor_THz": 140.0, "log10_of_the_rate_per_second": {"r²SCAN": 2.4, "HSE06": -3.1, "DD-PBE0": -4.6, "HISS": -6.3}, "range_in_decades": 8.7}, "250 °C": {"prefactor_THz": 120.0, "log10_of_the_rate_per_second": {"r²SCAN": 5.7, "HSE06": 1.7, "DD-PBE0": 0.7, "HISS": -0.5}, "range_in_decades": 6.2}, "400 °C": {"prefactor_THz": 110.0, "log10_of_the_rate_per_second": {"r²SCAN": 7.5, "HSE06": 4.5, "DD-PBE0": 3.6, "HISS": 2.7}, "range_in_decades": 4.8}}, "notes": ["At the saddle, in r²SCAN, HSE06, DD-PBE0 and HISS, it's at least partly spin-polarised, though the structure was found without spin.", "At the saddle, a run in relaxed HSE06 failed."]}], "barriers_of_the_other_hops_that_were_found,_in_r²SCAN_at_the_lower_cutoff_eV": [0.89, 1.23, 1.5, 1.64, 1.73, 2.14], "notes": ["In r²SCAN, HSE06, DD-PBE0, HISS and relaxed HSE06, another charge's lowest form lies under the top of every hop that was found, so it may sooner change its charge in a film that has free electrons. Doing so in place may take more."]}], "note_on_the_runs": "A run of rough relaxations has up to four, with the time of all and the steps of the longest.", "run_times": ["rough r²SCAN relaxations of a search, in our DFT code, 15 runs (169 atoms): 387 to 2,432 s each on 4 vCPUs (AMD EPYC, Intel Xeon).", "rough r²SCAN bands, with their saddles and descents, in our DFT code, 29 runs (169 atoms): 708 to 6,585 s each on 4 vCPUs (AMD EPYC, AMD EPYC 9755, Intel Xeon).", "r²SCAN saddle search and single point, in our DFT code, 3 runs (169 atoms): 270 to 827 s each on 8 vCPUs (AMD EPYC, Intel Xeon).", "single points in HSE06, DD-PBE0, HISS, with the search for lower states, in our DFT code, 6 runs (169 atoms): 42 to 125 s each on one H100.", "HSE06 saddle search and single point, in our DFT code, 2 runs (169 atoms): 31 to 40 s each on one H100.", "r²SCAN relaxation and single point, in our DFT code, 3 runs (169 atoms): 186 to 317 s each on 8 vCPUs (AMD EPYC, AMD EPYC 9755).", "HSE06 relaxation and single point, in our DFT code, 3 runs (169 atoms): 25 to 38 s each on one H100.", "the whole cell's rough r²SCAN force constants, by finite differences, in our DFT code, 5 runs (169 atoms): 201 to 261 s each on one H100."]}